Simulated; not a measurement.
{"formula": "Na4BiInO6", "space_group": "C2", "property": "orbital make-up of the electronic states", "method": {"name": "r²SCAN, with Löwdin's projections of the states", "program": "our DFT code", "known_error": "In our tests on 61 crystals, our DFT code and VASP agreed within 0.05 eV on a centre and 1 point on a share nine times in ten, but another choice of orbitals often changes a share by 10 to 60% of itself, and typically moves a centre by 0.1 eV, or by 0.3 for an early metal's d and 0.7 for a metal's p."}, "notes": ["Our DFT code projects the states on free atoms' orbitals, made orthogonal by Löwdin's method, and our own script averages over energy, so counts and shares are approximate.", "A shell's centre is the mean energy of the middle 80% of its filled states, over all its element's atoms, and its marks are the means around their 10% and 90% points. Its count includes its share of the bonds, so a formally empty shell has one too.", "What a shell has below the lowest energy that is counted, as in the 2s bands of N, O and F, is left out, so its count can be short.", "Energies are from the valence-band top, and states are counted down to −12 eV, or −17 for Bi 6s and In 5s. A shell may have gaps between its marks, so its centre is a mean and needn't be a level. Weight in a distant band can pull a mark far out, and the centre too.", "The shares of the highest filled and the lowest empty state are means over any states that are degenerate with them. Those within 0.3 eV can differ, since a flatter band nearby can outweigh that state.", "These states are calculated without spin–orbit coupling, which would split Bi 6p and In 5p.", "The remaining notes are on the crystal's structure and ground state.", "The gap of an oxide of Zn, Cd, In or tetravalent Sn in r²SCAN is often half the real one."], "caution": "Some of these results are doubtful; see the notes after them.", "structure": {"cell": {"a": 5.667, "b": 9.795, "c": 5.787, "beta": 109.36}, "sites": [["Na", "2a", 0, 0, 0], ["Na", "2a", 0, 0.3178, 0], ["Na", "2a", 0, 0.6609, 0], ["Na", "2b", 0, 0.1593, 0.5], ["Bi", "2b", 0, 0.492, 0.5], ["In", "2b", 0, 0.8265, 0.5], ["O", "4c", 0.2113, 0.6548, 0.7197], ["O", "4c", 0.2369, 0.4804, 0.2826], ["O", "4c", 0.2486, 0.3431, 0.7199]], "relaxed_in": "r²SCAN", "starting_structure": "a guess, made by putting other elements into another crystal's structure, and relaxing or resizing it with learned potentials"}, "values": {"filled_shells": {"Bi 6s": {"electrons_per_atom": 1.0, "centre_eV": -8.01, "lower_mark_eV": -8.1, "upper_mark_eV": -7.9}, "Bi 6p": {"electrons_per_atom": 1.2, "centre_eV": -3.24, "lower_mark_eV": -3.6, "upper_mark_eV": -2.4}, "In 5s": {"electrons_per_atom": 0.6, "centre_eV": -3.99, "lower_mark_eV": -5.7, "upper_mark_eV": -3.8}, "In 5p": {"electrons_per_atom": 0.7, "centre_eV": -2.3, "lower_mark_eV": -3.5, "upper_mark_eV": -1.2}, "O 2p": {"electrons_per_atom": 5.1, "centre_eV": -1.27, "lower_mark_eV": -3.5, "upper_mark_eV": -0.2}}, "shares_within_0.3_eV_of_the_valence_band_top_percent": {"O 2p": 97, "the rest": 3}, "shares_within_0.3_eV_of_the_conduction_band_bottom_percent": {"O 2p": 42, "Bi 6s": 15, "In 5s": 3, "the rest": 40}, "shares_of_the_highest_filled_state_percent": {"O 2p": 96, "the rest": 3}, "shares_of_the_lowest_empty_state_percent": {"O 2p": 37, "Bi 6s": 13, "In 5s": 3, "the rest": 46}}, "ground_state": {"method": "r²SCAN", "program": "our DFT code", "energy_above_hull_meV_per_atom": 0, "magnetic_order": "none"}, "notes_on_the_results": {"notes": ["The rest of the states lies in shells that aren't named, such as most elements' outer s, or in no orbital, as between the atoms. At the conduction-band bottom it is so large that the named shells are a poor description. Most metals' empty p shells aren't projected on, so their neighbours' counts and shares take in part of that weight."]}, "run_times": {"this_property": ["Our DFT code, r²SCAN single point with density of states (12 atoms, 180 k-points, 1,440-point k-mesh for the density of states): 38 s on 16 vCPUs (AMD EPYC)."]}}